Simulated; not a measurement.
{"series": "H as an interstitial, at charge +1, at the grain boundaries of HfO2 (monoclinic)", "what_changes": "the boundary", "about": "These values are gathered from the members' own records, and the series may have further members that aren't given here. A pair of members is compared in the methods that have both. The methods disagree on it if two put it in opposite orders, each by more than any stated margin, and it's otherwise too close to tell if one is within that margin. Signs are counted likewise. A percentage is null where the mean size is within the margin. Agreement between methods doesn't show that they're right.", "quantities": [{"quantity": "segregation energy, in eV: the guest's lowest form at the boundary less its lowest in the bulk, so negative where it's bound", "methods_and_checks": ["r²SCAN relaxations, from a learned potential's search, with the other methods as single points on those structures, scaled to their own lattices. They're at 0 K, with one guest in a small periodic cell. DD-PBE0 is the dielectric-dependent hybrid, with 22.0% of exact exchange, from r²SCAN's ε∞ of the crystal. A guest is kept to its named sort of site, in the bulk too, though it may prefer another. In our tests on 5 cases in oxides, twice the area moved the lowest segregation energy by 0.07 eV on average (12% of the mean size, and at most 0.29 eV). Harder searches on other potentials found a form over 0.05 eV lower, in the bulk or at the boundary, in none of 12 random cases. Our segregation energies in oxides have no lab check, as we found no usable measurement."], "members": [{"member": "(100) twin boundary", "r²SCAN": -0.03, "HSE06": -0.03, "DD-PBE0": -0.03, "PBEsol": -0.02}, {"member": "(110) twin boundary", "r²SCAN": -0.25, "HSE06": -0.26, "DD-PBE0": -0.26, "PBEsol": -0.23}, {"member": "(101) twin boundary", "r²SCAN": -0.15, "HSE06": -0.17, "DD-PBE0": -0.17, "PBEsol": -0.12}, {"member": "(011) twin boundary", "note": "The cell's two grains differ in potential. The zero is in the one at smaller z, and against the other every segregation energy would change by about -0.5 eV.", "r²SCAN": -0.36, "HSE06": -0.37, "DD-PBE0": -0.37, "PBEsol": -0.33}, {"member": "(-111) twin boundary", "note": "The cell's two grains differ in potential. The zero is in the one at smaller z, and against the other every segregation energy would change by about +0.1 eV.", "r²SCAN": -0.87, "HSE06": -0.87, "DD-PBE0": -0.87, "PBEsol": -0.88}], "agreement": {"margin": 0.05, "all methods": {"on_each_member's_sign": {"agree": 4, "disagree": 0, "too_close_to_tell": 1}, "on_each_pair's_order": {"agree": 10, "disagree": 0}}, "HSE06 against r²SCAN": {"on_each_member's_sign": {"agree": 4, "disagree": 0, "too_close_to_tell": 1}, "on_each_pair's_order": {"agree": 10, "disagree": 0}, "mean_difference": -0.008, "mean_absolute_difference_as_percent_of_the_mean_size": 2.4, "mean_absolute_difference_in_changes_between_members_as_percent_of_their_mean_size": 2.6}, "DD-PBE0 against r²SCAN": {"on_each_member's_sign": {"agree": 4, "disagree": 0, "too_close_to_tell": 1}, "on_each_pair's_order": {"agree": 10, "disagree": 0}, "mean_difference": -0.008, "mean_absolute_difference_as_percent_of_the_mean_size": 2.4, "mean_absolute_difference_in_changes_between_members_as_percent_of_their_mean_size": 2.6}, "PBEsol against r²SCAN": {"on_each_member's_sign": {"agree": 4, "disagree": 0, "too_close_to_tell": 1}, "on_each_pair's_order": {"agree": 10, "disagree": 0}, "mean_difference": 0.016, "mean_absolute_difference_as_percent_of_the_mean_size": 6.0, "mean_absolute_difference_in_changes_between_members_as_percent_of_their_mean_size": 5.3}}}]}